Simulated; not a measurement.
{"material": "Pnma YScO₃(100) on I-42d CuAlSe₂(110)", "family": "junctions of semiconductors and insulators", "design": {"substrate": "CuAlSe2", "film": "YScO3", "fit": 1}, "method": "One abrupt interface between two stoichiometric slabs in vacuum, at 0 K, with the film strained to the substrate. Indices are on the axes of each space group's standard setting. Each crystal was relaxed beforehand in r²SCAN+rVV10 in VASP. The learned potential PET-MAD ranked its faces and endings, and with D3 chose the arrangement, and but for magnetic metals and some other magnets set the film's thinning and inner displacements and each slab's far face, which DFT holds as they are. r²SCAN+rVV10 in our DFT code (PAW, 480 eV, dipole correction) relaxed up to 6 Å on each side of the interface, and the same atoms of each slab alone, for up to three pairs of endings. The values are those of the pair with the highest work of separation less the cost of its two cuts, which is the potential's less what the bare slabs gain in DFT. Band edges are those of the unstrained bulk crystals in HSE06, plus any spin–orbit shift from r²SCAN in VASP, lined up by the atoms' potentials in each slab's middle, and followed to the interface along any field there.", "check_against_measurements": {"summary": "The valence offsets were compared with published measurements on 103 pairs, whatever face was measured, and the conduction offsets on 40, many of them derived from measured gaps. They were 0.91 and 0.93 eV off (root mean square). Half of the valence offsets were within 0.38 eV, but 19 missed by over 1 eV, and the worst by 3.9 eV. Sorted afterwards, those with a face that is said to be made neutral by a partly filled plane, or with a warning of a field, did no better than predicting no change, and those with a gap of over 6 eV were about 1.2 eV off. The work and the dipole are unchecked. About a fifth of the library was added after this comparison: most of its magnets, ordered alloys and semimetals, every crystal of over 24 atoms, and those with Pr, Nd or a noble gas.", "properties": {"valence offset": {"bar": "missed, with a mean error in a change of 0.92 eV, against a bar of 0.35 and 1.76 for predicting no change", "least_change_taken_as_resolved": "0.95 eV"}, "conduction offset": {"bar": "missed, with a mean error in a change of 0.70 eV, against a bar of 0.35 and 1.42 for predicting no change", "least_change_taken_as_resolved": "0.95 eV"}}}, "known_limit": "Our DFT code often warns that a k-mesh, which is shifted off Γ, lacks the crystal's symmetry. For 107 bulk crystals with that warning, the HSE06 gaps were within 0.1 eV of VASP's. Its effect on the slabs is untested.", "warnings": ["Nothing tests how far the two crystals would react in time, or whether this interface could be grown. Other faces, endings or oxygen contents can give very different values."], "substrate": {"formula": "CuAlSe2", "space_group": "I-42d", "lattice_lengths_A": [5.575, 5.575, 11.013], "face": "(110)", "cells_in_the_ending": 1, "outer_planes_before_relaxing": "CuAlSe₂, CuAlSe₂ at 2.0 Å", "on_the_relaxed_bare_face": "each element's outermost atom lies at a depth of 0.0 Å for Se, 1.0 Å for Cu and 1.1 Å for Al", "hse06_gap_eV": 2.31, "r2scan_rvv10_gap_without_spin_orbit_coupling_eV": 1.52, "spin_orbit_coupling_included": true, "bare_ionisation_energy_eV": 5.99, "bare_electron_affinity_eV": 3.68}, "film": {"formula": "YScO3", "space_group": "Pnma", "lattice_lengths_A": [5.715, 7.888, 5.417], "face": "(100)", "cells_in_the_ending": 1, "outer_planes_before_relaxing": "O₂, YO at 0.8 Å, Sc₂ at 1.1 Å, YO at 1.4 Å", "on_the_relaxed_bare_face": "each element's outermost atom lies at a depth of 0.0 Å for O, 0.7 Å for Y and 0.8 Å for Sc", "note": "The lattice lengths are the unstrained crystal's, and the bare levels the strained film's.", "hse06_gap_eV": 6.3, "r2scan_rvv10_gap_without_spin_orbit_coupling_eV": 5.03, "spin_orbit_coupling_included": true, "bare_ionisation_energy_eV": 7.1, "bare_electron_affinity_eV": 0.8}, "fit": "2 cells of YScO₃(100) on 2 of CuAlSe₂(110), with [010] along [1-10], in 86.8 Å² and 236 atoms; the film is strained by +1.7% and −0.1% in the plane and −0.5% along its normal", "values": {"valence_offset_eV": -2.66, "conduction_offset_eV": 1.34, "work_of_separation_J_per_m2": 1.41, "shortest_distance_across_A": 1.76, "interface_dipole_eV": -1.55, "alignment": "straddling (type I), with the lower conduction edge in CuAlSe₂ and the higher valence edge in CuAlSe₂"}, "standard_errors": {}, "definitions": {"valence_offset_eV": "The film's valence edge less the substrate's.", "conduction_offset_eV": "The film's conduction edge less the substrate's.", "work_of_separation_J_per_m2": "The energy to part the interface into two relaxed slabs, with the film still strained.", "shortest_distance_across_A": "The shortest distance between an atom of the substrate and one of the film.", "interface_dipole_eV": "How far joining raises the film's levels against the substrate's, from where a common vacuum level puts them."}, "search": ["the learned potential PET-MAD, with D3's dispersion, relaxed 32 placings, and has a work of separation of 1.47 J/m² for this one", "CuAlSe₂ ends, before relaxing and in one cell of its face, in CuAlSe₂, CuAlSe₂ at 2.0 Å", "YScO₃ ends, before relaxing and in one cell of its face, in O₂, YO at 0.8 Å, Sc₂ at 1.1 Å, YO at 1.4 Å"], "other_endings": [], "bonding": "shortest distance across 1.76 Å (O–Al, the film's atom first); contacts within 1.17 times their covalent radii and 0.7 Å of both atoms' shortest: O–Al 2.3 per nm² at 1.76 Å, O–Cu 2.3 per nm² at 2.02–2.03 Å, Y–Se 4.6 per nm² at 2.85–3.45 Å, Sc–Se 2.3 per nm² at 3.28–3.39 Å", "structure": {"cell_A": [[4.59, 6.411, 0.0], [-8.954, 6.411, 0.0], [0.0, 0.0, 56.0]], "symbols": "Se Cu Al Se Se Cu Al Se Se Cu Al Se Se Cu Al Se Se Cu Al Se Se Cu Al Se Se Cu Al Se Se Cu Al Se Se Cu Al Se Se Cu Al Se Se Cu Al Se Se Cu Al Se Se Cu Al Se Se Cu Al Se Se Cu Al Se Se Cu Al Se Se Cu Al Se Se Cu Al Se Se Cu Al Se Se Cu Al Se Se Cu Al Se Se Cu Al Se Se Cu Al Se Se Cu Al Se O O Y O Sc Sc O Y O O O O Y O Sc Sc O Y O O O O Y O Sc Sc O Y O O O O Y O Sc Sc O Y O O O O Y O Sc Sc O Y O O O O Y O Sc Sc O Y O O O O Y O Sc Sc O Y O O O O Y O Sc Sc O Y O O O O Y O Sc Sc O Y O O O O Y O Sc Sc O Y O O O O Y O Sc Sc O Y O O O O Y O Sc Sc O Y O O O O Y O Sc Sc O Y O O O O Y O Sc Sc O Y O O", "substrate_atoms": 96, "positions_from_the_learned_potential_A": [[-5.52, 8.85, 6.76], [-3.67, 9.81, 7.77], [-5.88, 6.84, 7.8], [-1.09, 5.7, 7.16], [2.34, 5.48, 9.1], [-6.41, 9.32, 8.91], [-2.23, 6.4, 9.11], [0.11, 2.39, 9.17], [-1.07, 5.61, 11.09], [-5.56, 6.39, 11.02], [-3.24, 9.63, 11.08], [-5.5, 8.81, 11.1], [0.03, 2.41, 13.05], [-2.18, 6.41, 13.05], [2.3, 3.21, 13.05], [2.32, 5.6, 13.06], [-5.54, 8.81, 15.02], [-3.27, 9.62, 15.03], [-5.57, 6.41, 15.03], [-1.06, 5.62, 15.03], [2.33, 5.62, 16.99], [2.3, 3.21, 17.0], [-2.18, 6.41, 17.0], [0.02, 2.4, 17.0], [-1.07, 5.6, 18.96], [-5.57, 6.41, 18.97], [-3.27, 9.62, 18.97], [-5.54, 8.82, 18.98], [0.03, 2.41, 20.93], [-2.18, 6.41, 20.94], [2.3, 3.21, 20.94], [2.32, 5.6, 20.95], [-5.54, 8.81, 22.9], [-3.27, 9.62, 22.91], [-5.57, 6.41, 22.91], [-1.06, 5.62, 22.92], [2.32, 5.61, 24.88], [-6.61, 9.61, 24.92], [-2.17, 6.41, 24.9], [0.07, 2.39, 24.81], [-1.1, 5.63, 26.89], [-5.58, 6.36, 26.75], [-3.27, 9.63, 26.84], [-5.49, 8.79, 26.88], [0.03, 2.34, 28.58], [4.44, 6.35, 28.82], [-6.68, 9.52, 28.82], [2.15, 5.52, 28.99], [-3.34, 2.43, 6.76], [-1.49, 3.4, 7.77], [0.89, 6.84, 7.8], [-7.86, 5.7, 7.16], [-4.43, 5.48, 9.1], [0.36, 9.32, 8.91], [4.54, 6.4, 9.11], [-2.07, 8.8, 9.17], [-3.26, 12.02, 11.09], [1.21, 6.39, 11.02], [-1.06, 3.22, 11.08], [-3.32, 2.4, 11.1], [-2.15, 8.82, 13.05], [-0.0, 0.0, 13.05], [0.11, 9.62, 13.05], [-4.45, 5.6, 13.06], [1.23, 8.81, 15.02], [-1.09, 3.21, 15.03], [1.2, 6.41, 15.03], [-7.83, 5.62, 15.03], [-4.44, 5.62, 16.99], [-4.48, 3.21, 17.0], [-0.0, 0.0, 17.0], [-2.16, 8.81, 17.0], [-3.25, 12.01, 18.96], [1.2, 6.41, 18.97], [-1.09, 3.21, 18.97], [-3.35, 2.41, 18.98], [-2.15, 8.82, 20.93], [-0.0, 0.0, 20.94], [-4.48, 3.21, 20.94], [-4.45, 5.6, 20.95], [1.23, 8.81, 22.9], [-1.09, 3.21, 22.91], [1.2, 6.41, 22.91], [-7.83, 5.62, 22.92], [-4.42, 5.59, 24.82], [0.14, 9.58, 24.92], [-4.37, 12.82, 24.89], [-2.15, 8.81, 24.89], [-3.28, 12.01, 26.87], [1.21, 6.34, 26.9], [-1.08, 3.23, 26.73], [1.29, 8.76, 26.86], [-2.05, 8.91, 28.83], [-2.35, 6.45, 28.85], [-4.26, 3.39, 28.78], [-4.62, 5.68, 28.79], [3.9, 6.86, 49.24], [1.77, 3.88, 49.24], [1.06, 1.79, 48.55], [-3.74, 10.08, 48.8], [-4.2, 8.13, 48.39], [-2.04, 11.14, 48.39], [-0.66, 3.03, 48.22], [-5.44, 11.3, 48.26], [-7.69, 6.3, 47.3], [-6.03, 8.63, 47.31], [2.9, 7.14, 46.64], [1.19, 4.74, 46.65], [-5.69, 6.63, 45.98], [-4.92, 10.93, 45.99], [2.33, 3.33, 45.63], [0.01, 0.09, 45.62], [0.59, 2.13, 45.39], [1.29, 6.48, 45.25], [-7.28, 6.01, 44.48], [-5.61, 8.34, 44.48], [3.41, 6.72, 43.88], [1.74, 4.38, 43.88], [-7.72, 8.09, 43.12], [-3.85, 10.16, 43.11], [-4.42, 8.14, 42.78], [-6.72, 4.94, 42.78], [-0.51, 2.92, 42.46], [3.36, 4.99, 42.44], [-7.78, 6.36, 41.68], [-6.1, 8.7, 41.68], [2.91, 7.1, 41.04], [1.24, 4.76, 41.04], [-5.65, 6.6, 40.28], [-4.93, 10.93, 40.26], [2.3, 3.34, 39.94], [0.0, 0.13, 39.94], [0.57, 2.15, 39.61], [1.29, 6.48, 39.6], [-7.27, 5.99, 38.84], [-5.59, 8.32, 38.84], [3.41, 6.72, 38.2], [1.74, 4.38, 38.2], [-7.72, 8.09, 37.44], [-3.85, 10.16, 37.42], [-4.42, 8.14, 37.1], [-6.72, 4.94, 37.1], [-0.51, 2.92, 36.77], [3.36, 4.99, 36.75], [-7.78, 6.36, 35.99], [-6.1, 8.7, 35.99], [2.89, 7.07, 35.38], [1.22, 4.73, 35.39], [-5.63, 6.55, 34.54], [-4.96, 10.95, 34.53], [2.27, 3.33, 34.29], [-0.01, 0.15, 34.32], [0.58, 2.12, 33.98], [1.27, 6.43, 33.94], [-7.34, 5.87, 33.22], [-5.64, 8.37, 33.15], [3.41, 6.83, 32.55], [1.73, 4.41, 32.56], [1.11, 1.67, 31.79], [-3.75, 10.04, 31.74], [-4.55, 8.11, 31.5], [-6.73, 5.03, 31.43], [-0.56, 2.99, 31.42], [-5.4, 11.37, 31.39], [-8.15, 6.2, 30.61], [-6.14, 9.0, 30.41], [-0.57, 10.06, 49.24], [-2.71, 7.09, 49.24], [-3.41, 5.0, 48.55], [0.73, 6.88, 48.8], [0.28, 4.92, 48.39], [2.44, 7.94, 48.39], [-5.14, 6.23, 48.22], [-0.96, 8.09, 48.26], [-3.22, 3.1, 47.3], [-1.55, 5.43, 47.31], [-1.58, 10.34, 46.64], [-3.29, 7.95, 46.65], [-1.21, 3.42, 45.98], [-0.44, 7.72, 45.99], [-2.14, 6.54, 45.63], [-4.46, 3.3, 45.62], [-3.89, 5.34, 45.39], [-3.19, 9.69, 45.25], [-2.8, 2.8, 44.48], [-1.13, 5.13, 44.48], [-1.06, 9.93, 43.88], [-2.74, 7.59, 43.88], [-3.24, 4.88, 43.12], [0.63, 6.95, 43.11], [0.06, 4.94, 42.78], [-2.24, 1.73, 42.78], [-4.99, 6.12, 42.46], [-1.12, 8.2, 42.44], [-3.3, 3.15, 41.68], [-1.62, 5.49, 41.68], [-1.57, 10.3, 41.04], [-3.24, 7.96, 41.04], [-1.17, 3.39, 40.28], [-0.45, 7.73, 40.26], [-2.18, 6.54, 39.94], [-4.48, 3.33, 39.94], [-3.9, 5.35, 39.61], [-3.19, 9.69, 39.6], [-2.79, 2.78, 38.84], [-1.12, 5.12, 38.84], [-1.06, 9.93, 38.2], [-2.74, 7.59, 38.2], [-3.24, 4.88, 37.44], [0.63, 6.95, 37.42], [0.06, 4.94, 37.1], [-2.24, 1.73, 37.1], [-4.99, 6.12, 36.77], [-1.12, 8.2, 36.75], [-3.3, 3.15, 35.99], [-1.62, 5.49, 35.99], [-1.55, 10.33, 35.35], [-3.22, 7.98, 35.38], [-1.15, 3.41, 34.59], [-0.46, 7.76, 34.53], [-2.19, 6.54, 34.3], [-4.47, 3.35, 34.27], [-3.84, 5.32, 33.98], [-3.16, 9.71, 33.92], [-2.81, 2.86, 33.11], [-0.98, 5.2, 33.25], [-1.07, 9.94, 32.51], [-2.81, 7.59, 32.55], [-3.33, 4.96, 31.73], [0.76, 6.91, 31.78], [-0.01, 4.92, 31.46], [-2.24, 1.86, 31.49], [-5.11, 6.2, 31.65], [-1.01, 8.01, 31.35], [-3.67, 2.96, 30.38], [-1.6, 5.85, 30.65]], "relaxed_positions_A": [[-5.52, 8.85, 6.76], [-3.67, 9.81, 7.77], [-5.88, 6.84, 7.8], [-1.09, 5.7, 7.16], [2.34, 5.48, 9.1], [-6.41, 9.32, 8.91], [-2.23, 6.4, 9.11], [0.11, 2.39, 9.17], [-1.07, 5.61, 11.09], [-5.56, 6.39, 11.02], [-3.24, 9.63, 11.08], [-5.5, 8.81, 11.1], [0.03, 2.41, 13.05], [-2.18, 6.41, 13.05], [2.3, 3.21, 13.05], [2.32, 5.6, 13.06], [-5.54, 8.81, 15.02], [-3.27, 9.62, 15.03], [-5.57, 6.41, 15.03], [-1.06, 5.62, 15.03], [2.33, 5.62, 16.99], [2.3, 3.21, 17.0], [-2.18, 6.41, 17.0], [0.02, 2.4, 17.0], [-1.07, 5.6, 18.96], [-5.57, 6.41, 18.97], [-3.27, 9.62, 18.97], [-5.54, 8.82, 18.98], [0.03, 2.41, 20.93], [-2.18, 6.41, 20.94], [2.3, 3.21, 20.94], [2.32, 5.6, 20.95], [-5.54, 8.81, 22.9], [-3.27, 9.62, 22.91], [-5.57, 6.41, 22.91], [-1.06, 5.62, 22.92], [2.32, 5.62, 24.89], [-6.63, 9.63, 24.9], [-2.17, 6.42, 24.89], [0.06, 2.4, 24.82], [-1.11, 5.64, 26.9], [-5.62, 6.38, 26.75], [-3.28, 9.63, 26.84], [-5.51, 8.79, 26.87], [-0.01, 2.39, 28.63], [4.43, 6.39, 28.84], [-6.69, 9.53, 28.82], [2.13, 5.52, 28.99], [-3.34, 2.43, 6.76], [-1.49, 3.4, 7.77], [0.89, 6.84, 7.8], [-7.86, 5.7, 7.16], [-4.43, 5.48, 9.1], [0.36, 9.32, 8.91], [4.54, 6.4, 9.11], [-2.07, 8.8, 9.17], [-3.26, 12.02, 11.09], [1.21, 6.39, 11.02], [-1.06, 3.22, 11.08], [-3.32, 2.4, 11.1], [-2.15, 8.82, 13.05], [0.0, 0.0, 13.05], [0.11, 9.62, 13.05], [-4.45, 5.6, 13.06], [1.23, 8.81, 15.02], [-1.09, 3.21, 15.03], [1.2, 6.41, 15.03], [-7.83, 5.62, 15.03], [-4.44, 5.62, 16.99], [-4.48, 3.21, 17.0], [0.0, 0.0, 17.0], [-2.16, 8.81, 17.0], [-3.25, 12.01, 18.96], [1.2, 6.41, 18.97], [-1.09, 3.21, 18.97], [-3.35, 2.41, 18.98], [-2.15, 8.82, 20.93], [0.0, 0.0, 20.94], [-4.48, 3.21, 20.94], [-4.45, 5.6, 20.95], [1.23, 8.81, 22.9], [-1.09, 3.21, 22.91], [1.2, 6.41, 22.91], [-7.83, 5.62, 22.92], [-4.43, 5.6, 24.84], [0.13, 9.6, 24.9], [-4.37, 12.82, 24.89], [-2.15, 8.82, 24.89], [-3.3, 12.02, 26.88], [1.19, 6.37, 26.89], [-1.09, 3.24, 26.73], [1.27, 8.79, 26.86], [-2.05, 8.95, 28.84], [-2.36, 6.47, 28.88], [-4.27, 3.42, 28.79], [-4.63, 5.72, 28.81], [3.92, 6.84, 49.23], [1.79, 3.87, 49.23], [1.08, 1.78, 48.54], [-3.73, 10.07, 48.8], [-4.18, 8.11, 48.38], [-2.02, 11.13, 48.38], [-0.64, 3.01, 48.21], [-5.43, 11.28, 48.25], [-7.68, 6.29, 47.3], [-6.01, 8.62, 47.3], [2.92, 7.12, 46.63], [1.2, 4.73, 46.64], [-5.67, 6.61, 45.97], [-4.9, 10.91, 45.98], [2.35, 3.32, 45.62], [0.03, 0.08, 45.61], [0.6, 2.12, 45.38], [1.3, 6.47, 45.24], [-7.26, 6.0, 44.47], [-5.6, 8.32, 44.47], [3.43, 6.71, 43.87], [1.76, 4.37, 43.87], [-7.71, 8.07, 43.12], [-3.83, 10.15, 43.1], [-4.4, 8.13, 42.77], [-6.7, 4.92, 42.77], [-0.5, 2.9, 42.45], [3.38, 4.98, 42.43], [-7.76, 6.34, 41.67], [-6.08, 8.68, 41.67], [2.93, 7.08, 41.03], [1.26, 4.74, 41.03], [-5.64, 6.58, 40.27], [-4.92, 10.92, 40.25], [2.32, 3.32, 39.93], [0.02, 0.11, 39.93], [0.59, 2.13, 39.6], [1.31, 6.47, 39.59], [-7.25, 5.97, 38.83], [-5.58, 8.31, 38.83], [3.43, 6.71, 38.19], [1.76, 4.37, 38.19], [-7.71, 8.07, 37.43], [-3.83, 10.15, 37.41], [-4.4, 8.13, 37.09], [-6.7, 4.92, 37.09], [-0.5, 2.9, 36.76], [3.38, 4.98, 36.74], [-7.76, 6.34, 35.98], [-6.08, 8.68, 35.99], [2.9, 7.04, 35.38], [1.24, 4.71, 35.38], [-5.62, 6.52, 34.5], [-4.94, 10.93, 34.52], [2.29, 3.31, 34.28], [0.0, 0.13, 34.32], [0.61, 2.1, 33.99], [1.28, 6.41, 33.92], [-7.34, 5.85, 33.2], [-5.64, 8.36, 33.13], [3.43, 6.82, 32.54], [1.75, 4.43, 32.57], [1.13, 1.63, 31.8], [-3.73, 10.0, 31.73], [-4.55, 8.08, 31.47], [-6.7, 5.0, 31.39], [-0.55, 2.98, 31.49], [-5.38, 11.35, 31.38], [-8.14, 6.17, 30.61], [-6.14, 8.99, 30.41], [-0.56, 10.05, 49.23], [-2.69, 7.07, 49.23], [-3.4, 4.98, 48.54], [0.75, 6.86, 48.8], [0.29, 4.91, 48.38], [2.45, 7.92, 48.38], [-5.12, 6.22, 48.21], [-0.95, 8.08, 48.25], [-3.2, 3.08, 47.3], [-1.53, 5.41, 47.3], [-1.56, 10.33, 46.63], [-3.27, 7.93, 46.64], [-1.2, 3.41, 45.97], [-0.43, 7.71, 45.98], [-2.13, 6.52, 45.62], [-4.45, 3.29, 45.61], [-3.87, 5.33, 45.38], [-3.17, 9.67, 45.24], [-2.79, 2.79, 44.47], [-1.12, 5.12, 44.47], [-1.05, 9.91, 43.87], [-2.72, 7.57, 43.87], [-3.23, 4.87, 43.12], [0.64, 6.94, 43.1], [0.07, 4.92, 42.77], [-2.22, 1.72, 42.77], [-4.97, 6.11, 42.45], [-1.1, 8.18, 42.43], [-3.28, 3.14, 41.67], [-1.61, 5.48, 41.67], [-1.55, 10.29, 41.03], [-3.22, 7.95, 41.03], [-1.16, 3.38, 40.27], [-0.44, 7.71, 40.25], [-2.16, 6.53, 39.93], [-4.46, 3.32, 39.93], [-3.89, 5.34, 39.6], [-3.17, 9.67, 39.59], [-2.78, 2.77, 38.83], [-1.1, 5.1, 38.83], [-1.05, 9.91, 38.19], [-2.72, 7.57, 38.19], [-3.23, 4.87, 37.43], [0.64, 6.94, 37.41], [0.07, 4.92, 37.09], [-2.22, 1.72, 37.09], [-4.97, 6.11, 36.76], [-1.1, 8.18, 36.74], [-3.28, 3.14, 35.98], [-1.61, 5.48, 35.99], [-1.53, 10.32, 35.34], [-3.19, 7.97, 35.37], [-1.13, 3.41, 34.56], [-0.44, 7.74, 34.53], [-2.17, 6.53, 34.29], [-4.45, 3.34, 34.26], [-3.82, 5.3, 33.99], [-3.14, 9.7, 33.9], [-2.8, 2.86, 33.1], [-0.97, 5.2, 33.23], [-1.07, 9.92, 32.52], [-2.81, 7.55, 32.54], [-3.29, 4.96, 31.75], [0.79, 6.91, 31.78], [0.03, 4.91, 31.43], [-2.22, 1.85, 31.46], [-5.11, 6.18, 31.71], [-1.0, 7.99, 31.34], [-3.66, 2.97, 30.38], [-1.57, 5.85, 30.63]], "largest_force_eV_per_A": 0.046}, "run_times": ["structure search with the learned potential PET-MAD and D3 (236 atoms): 488 s on 16 vCPUs (AMD EPYC).", "r²SCAN+rVV10 potentials and edges of a bulk crystal in our DFT code, 2 runs (8 to 20 atoms): 7 to 13 s each on 16 vCPUs (AMD EPYC).", "HSE06 band edges of a bulk crystal in our DFT code (8 atoms): 10 s on 16 vCPUs (AMD EPYC).", "HSE06 band edges of a bulk crystal in our DFT code (20 atoms): 14 s on 60 vCPUs (AMD EPYC).", "r²SCAN+rVV10 relaxation of a slab in our DFT code, 3 runs (96 to 236 atoms): 80 to 2,536 s each on 16 vCPUs (AMD EPYC, Intel Xeon).", "r²SCAN+rVV10 single point of a slab in our DFT code, 3 runs (96 to 236 atoms): 84 to 1,238 s each on 16 vCPUs (Intel Xeon)."]}